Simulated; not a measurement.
{"film": "amorphous In–Ga–Zn oxide (In:Ga:Zn = 2:2:1)", "defect": "one added Cl", "series": "Added Cl atoms in amorphous In–Ga–Zn oxide (In:Ga:Zn = 2:2:1), from site to site", "method": "Plane-wave PAW DFT in our DFT code, at the one k-point (¼, ¼, ¼) and at the film's own fixed lattice. r²SCAN found the structures, with the middle of a smooth cutoff at 330 eV in the searches and then at 540 eV. HSE06, DD-PBE0 and HISS are single points at those structures, at 510 eV. DD-PBE0 has 1/ε∞ = 0.278 of exact exchange, by the film's calculated ε∞, and HISS is a double range-separated hybrid. An even number of electrons was relaxed without spin, and then tested for a lower magnetic state in r²SCAN, but not in the hybrids. \"HSE06, relaxed\" is no single point, but has each structure converged again in HSE06. At each charge DFT relaxed starting structures about the site. Where a first round of those gave a form of the wanted sort, with an even number of electrons, a learned potential proposed more. The lowest form of that sort was taken, which needn't be the lowest in the cell. Where hops were searched, it then settled, step by step, into any lower minimum that it reaches with its charge kept, either over less than 0.2 eV or, if that minimum is no hop away, by a way no higher than its lowest hop. The film wasn't annealed about it. Only the ion Cl⁻ was searched, between the film's atoms or in the place of an O that it pushes out. The first starts lay within about 3.5 Å of the chosen O, and were followed wherever they relaxed to. A hop moves the defect by over 1.5 Å, or changes which anions are bonded to each other. It keeps its charge all the way, and in r²SCAN has a barrier back of at least 0.15 eV. Ways on which the charge leaves for a band weren't aimed at, and don't count. A move of under 2.5 Å counts only if the ion both loses a metal and gains one. Changing places with an O was hardly searched. A hop may only cross the void that it's in, and leaving that can take several times as much, so the lowest doesn't show how mobile it is. A hop's barrier is r²SCAN's highest saddle over the start, with no zero-point energy or correction for images. Where it has several, those within 0.1 eV of that one were tested too, and some lower ones, as where its prefactor is large. Its rate adds the waiting time over any of them that lengthens the wait by a quarter or more in some method. An untested one may still be the slowest. A rate is along that one way, and counts no time in any minimum but the start. A hop's end may fall further. A single hop may be undone, so these aren't the activation energies of diffusion. Climbing-image nudged elastic bands (NEBs) ran towards the likeliest neighbouring minima. A saddle was sought at each hump, and any that converged was relaxed down both sides, until saddles, or NEBs with no hump, joined the two ends, or a few rounds had run. The lowest hops found are given, with each sort of end in turn. Rates are from harmonic transition-state theory with quantum modes and no thermal expansion, times Skodje and Truhlar's tunnelling factor for a parabolic barrier. A prefactor is one saddle's rate divided by exp(−barrier/kT), so it includes the zero-point energy, which the barrier leaves out. Every method's rate has r²SCAN's prefactor, in which any other mode within 15 cm⁻¹ of zero counts as 15. The modes are the whole cell's, at the lower cutoff. Structures and charges are r²SCAN's. A way that was still unjoined after a few rounds of NEBs was dropped, unless those put it under every joined hop, in which case more were run. In, Ga and Zn count as bonded to O, F or N within 2.65, 2.35 and 2.5 Å, and to Cl within 0.35 more. Two anions are bonded within 2.1 Å, or 2.3 with Cl. A metal's count of O leaves out an added O₂. Its bond to O is broken or made if it passes that length by 0.15 Å on both sides.", "film's_making": "The film is modelled by 8 cubic, periodic and stoichiometric cells of 168 atoms, with no surface and no hydrogen of their own. A learned potential cooled each from a melt, at 10 K/ps from 1,900 to 700 K, at no pressure. r²SCAN relaxed the cells to zero pressure, though a cube keeps a shear stress of about 1 GPa, and aged them: it put a vacancy (neutral, and +2) or a proton at each O, or a hydride beside each metal atom, relaxed, undid that and relaxed again, and kept any form that was over 0.04 eV lower with no O–O or metal–metal bond. A wider search can still find lower ones. A sputtered or ALD film isn't made so, and its structure may differ.", "known_errors": "At 14 sites of seven such defects in two compositions, r²SCAN's search was repeated with about twice the starts and paths. Two, of F and Cl in an O's place, found lower starts and hadn't ended. Of the others' 14 lowest barriers, eight stayed within 0.05 eV, and six fell, by 3 to 23%, so a lower hop is often missed. Converged again in cells four times as large, in r²SCAN at the lower cutoff, 13 barriers moved by 0.06 eV (root mean square; 4% of their mean), and one of them by about 20%. Another, which moves 26 atoms, didn't converge there. At the same structures, 94 r²SCAN barriers, none of them O₂'s, differed in VASP by 0.05 eV (root mean square; 4% of their mean), and the oxide ion's by 9%. Against the RPA at the same structures, 131 barriers of F, Cl, N₂ and the oxide ion differed by 8% in r²SCAN, 4% in HSE06, 5% in DD-PBE0 and 14% in HISS (root mean squares, over their mean of 1.3 eV). These defects' prefactors weren't tested, and nor was the harmonic approximation.", "lab_check": "We know of no measured barrier or rate that is surely this defect's, so these values are unchecked.", "cell": {"atoms": "In28 Ga28 Zn14 O98", "side_Å": 12.82, "film's_density_g/cm³": 5.88}, "site": "cell 5, site 118, an O that was chosen at random, apart from its cell's others, though its defect then led to a lower form of the cell", "charges": [{"charge": "−1", "start": {"it_is": "a chloride ion", "its_anions": [{"atom": "Cl", "its_metals_(and_how_many_O_each_has)": "Ga at 2.30 Å (5 O), In at 2.64 Å (5 O), In at 2.80 Å (5 O)", "Bader_charge_e": -0.67}]}, "search": "21 relaxations at neighbouring places, 19 NEBs and 5 saddles, some of which may be the same", "hops": [{"hop": "Cl moves to another place", "its_move_Å": 3.35, "its_metals": {"kept": "Ga", "lost": "In2", "gained": "InGa"}, "saddles_on_the_way": 1, "film's_change": {"furthest_move": "Cl by 3.35 Å", "move_over_0.5_Å": "1 Cl and 7 O", "bonds_broken": "1 Ga–O and 1 Zn–O", "bonds_made": "1 In–O and 1 Zn–O"}, "saddle": {"its_unstable_mode_moves_most": "Cl", "its_anions": [{"atom": "Cl", "its_metals_(and_how_many_O_each_has)": "Ga at 2.20 Å (4 O), In at 2.43 Å (4 O)", "Bader_charge_e": -0.64}], "atoms_within_3.5_Å_of_the_moving_Cl_xyz": "Cl 0.00 0.00 0.00; Ga 0.05 -0.71 -2.09; In 0.70 1.64 1.64; O -0.46 -2.34 -1.12; O 0.05 2.68 -0.35; O -0.34 -1.84 2.01; O 2.24 0.31 1.81; Ga -1.80 2.29 -0.86; O -1.76 -0.41 -2.44; Ga -2.21 -1.78 -1.14; O 0.96 0.76 -2.81; O -1.07 1.09 2.68; Ga 0.03 -3.05 0.69; O -2.85 1.39 0.32; O 1.84 -2.59 0.55; In 1.83 2.23 -1.54; Ga 2.28 -1.50 1.95; Ga -1.42 -0.82 2.98", "imaginary_wavenumber_cm⁻¹": 81}, "end": {"it_is": "a chloride ion", "its_anions": [{"atom": "Cl", "its_metals_(and_how_many_O_each_has)": "Ga at 2.30 Å (4 O), Ga at 2.40 Å (4 O), In at 2.61 Å (4 O)", "Bader_charge_e": -0.63}]}, "end_over_the_start_eV": {"r²SCAN": 2.16, "HSE06": 2.1, "DD-PBE0": 2.09, "HISS": 2.08, "HSE06, relaxed": 2.1}, "barrier_eV": {"r²SCAN": 2.39, "HSE06": 2.31, "DD-PBE0": 2.3, "HISS": 2.24, "HSE06, relaxed": 2.32}, "barrier's_range_across_methods": {"eV": 0.15, "percent_of_their_mean": 6}, "zero-point_change_eV": 0.03, "rates": {"100 °C": {"prefactor_THz": 2.6, "log10_of_the_rate_per_second": {"r²SCAN": -19.8, "HSE06": -18.8, "DD-PBE0": -18.6, "HISS": -17.9, "HSE06, relaxed": -18.9}, "range_in_decades": 2.0}, "250 °C": {"prefactor_THz": 3.1, "log10_of_the_rate_per_second": {"r²SCAN": -10.5, "HSE06": -9.8, "DD-PBE0": -9.6, "HISS": -9.1, "HSE06, relaxed": -9.8}, "range_in_decades": 1.4}, "400 °C": {"prefactor_THz": 3.4, "log10_of_the_rate_per_second": {"r²SCAN": -5.3, "HSE06": -4.8, "DD-PBE0": -4.7, "HISS": -4.3, "HSE06, relaxed": -4.8}, "range_in_decades": 1.1}}}]}], "note_on_the_runs": "A run of rough relaxations has up to four, with the time of all and the steps of the longest.", "run_times": ["rough r²SCAN relaxations of a search, in our DFT code, 6 runs (169 atoms): 222 to 964 s each on 4 vCPUs (AMD EPYC).", "rough r²SCAN bands, with their saddles and descents, in our DFT code, 19 runs (169 atoms): 562 to 3,370 s each on 4 vCPUs (AMD EPYC, Intel Xeon).", "r²SCAN saddle search and single point, in our DFT code (169 atoms): 301 s on 8 vCPUs (Intel Xeon).", "single points in HSE06, DD-PBE0, HISS, with the search for lower states, in our DFT code, 2 runs (169 atoms): 44 to 61 s each on one H100.", "HSE06 saddle search and single point, in our DFT code (169 atoms): 28 s on one H100.", "r²SCAN relaxation and single point, in our DFT code (169 atoms): 238 s on 8 vCPUs (AMD EPYC).", "HSE06 relaxation and single point, in our DFT code (169 atoms): 29 s on one H100.", "the whole cell's rough r²SCAN force constants, by finite differences, in our DFT code, 2 runs (169 atoms): 178 to 194 s each on one H100."]}